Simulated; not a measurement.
{"series": "Paramagnetic defects on a site of Ti in anatase TiO₂, at the charge +2", "what_changes": "what is there (a small v is a vacancy)", "about": "These values are gathered from the members' own records, and the series may have further members that aren't given here. A pair of members is compared in the methods that have both. The methods disagree on it if two put it in opposite orders, each by more than any stated margin, and it's otherwise too close to tell if one is within that margin. Signs are counted likewise. A percentage is null where the mean size is within the margin. Agreement between methods doesn't show that they're right.", "quantities": [{"quantity": "the principal hyperfine coupling of ¹⁷O, for the shell and along the axis where it's largest in HSE06, in MHz", "methods_and_checks": ["These are calculated by DFT in VASP, in HSE06, a dielectric-dependent PBE0, r²SCAN and PBEsol, all at HSE06's static structure, with no spin–orbit coupling. Even in the hybrids, a small isotropic part can be off by tens of per cent or more for that reason, as each record's tests on radicals show. Each cell has one k-point. For the same spin density a coupling goes as 1/S. Against measured couplings, HSE06's median error in size was 7% for nuclei other than transition-metal guests' own, which passed our check, and 39% for those, which missed it: d³ and d⁵ ions were too small, and the d⁷ and d⁸ ions of Co, Ni and Cu too large."], "members": [{"member": "Co_Ti, S = 3/2", "note": "another state is close; perhaps not the lowest state. In PBEsol its spin has another shape than in HSE06, and is probably another state's.", "HSE06": -107.0, "DD-PBE0": -97.3, "r²SCAN": -108.0, "PBEsol": -70.0}, {"member": "Cr_Ti, S = 1", "note": "another state is close; a core term was replaced from the other methods; perhaps not the lowest state", "HSE06": -157.0, "DD-PBE0": -147.0, "r²SCAN": -172.0, "PBEsol": -113.0}, {"member": "Cu_Ti, S = 5/2", "note": "the PAW file's error in its metal's a is large; perhaps not the lowest state", "HSE06": -69.2, "DD-PBE0": -65.4, "r²SCAN": -77.2, "PBEsol": -51.7}, {"member": "Fe_Ti, S = 2", "note": "another state is close; perhaps not the lowest state", "HSE06": -80.2, "DD-PBE0": -74.0, "r²SCAN": -85.4, "PBEsol": -54.2}, {"member": "Ni_Ti, S = 1", "note": "perhaps not the lowest state", "HSE06": -163.0, "DD-PBE0": -153.0, "r²SCAN": -178.0, "PBEsol": -114.0}, {"member": "V_Ti, S = 1/2", "note": "perhaps not the lowest state", "HSE06": -311.0, "DD-PBE0": -294.0, "r²SCAN": -344.0, "PBEsol": -226.0}], "agreement": {"margin": 1.0, "all methods": {"on_each_member's_sign": {"agree": 6, "disagree": 0}, "on_each_pair's_order": {"agree": 14, "disagree": 0, "too_close_to_tell": 1}}, "DD-PBE0 against HSE06": {"on_each_member's_sign": {"agree": 6, "disagree": 0}, "on_each_pair's_order": {"agree": 15, "disagree": 0}, "mean_difference": 9.45, "mean_absolute_difference_as_percent_of_the_mean_size": 6.4, "mean_absolute_difference_in_changes_between_members_as_percent_of_their_mean_size": 5.2}, "r²SCAN against HSE06": {"on_each_member's_sign": {"agree": 6, "disagree": 0}, "on_each_pair's_order": {"agree": 15, "disagree": 0}, "mean_difference": -12.9, "mean_absolute_difference_as_percent_of_the_mean_size": 8.7, "mean_absolute_difference_in_changes_between_members_as_percent_of_their_mean_size": 13.0}, "PBEsol against HSE06": {"on_each_member's_sign": {"agree": 6, "disagree": 0}, "on_each_pair's_order": {"agree": 14, "disagree": 0, "too_close_to_tell": 1}, "mean_difference": 43.1, "mean_absolute_difference_as_percent_of_the_mean_size": 29.1, "mean_absolute_difference_in_changes_between_members_as_percent_of_their_mean_size": 27.4}}}, {"quantity": "the principal hyperfine coupling of ⁴⁷Ti, for the shell and along the axis where it's largest in HSE06, in MHz", "methods_and_checks": ["These are calculated by DFT in VASP, in HSE06, a dielectric-dependent PBE0, r²SCAN and PBEsol, all at HSE06's static structure, with no spin–orbit coupling. Even in the hybrids, a small isotropic part can be off by tens of per cent or more for that reason, as each record's tests on radicals show. Each cell has one k-point. For the same spin density a coupling goes as 1/S. Against measured couplings, HSE06's median error in size was 7% for nuclei other than transition-metal guests' own, which passed our check, and 39% for those, which missed it: d³ and d⁵ ions were too small, and the d⁷ and d⁸ ions of Co, Ni and Cu too large."], "members": [{"member": "Co_Ti, S = 3/2", "note": "another state is close; perhaps not the lowest state. In PBEsol its spin has another shape than in HSE06, and is probably another state's.", "HSE06": 1.1, "DD-PBE0": 1.09, "r²SCAN": 1.55, "PBEsol": 0.96}, {"member": "Cr_Ti, S = 1", "note": "another state is close; a core term was replaced from the other methods; perhaps not the lowest state", "HSE06": -4.09, "DD-PBE0": -4.25, "r²SCAN": -4.72, "PBEsol": -4.6}, {"member": "Cu_Ti, S = 5/2", "note": "the PAW file's error in its metal's a is large; perhaps not the lowest state", "HSE06": 1.46, "DD-PBE0": 1.37, "r²SCAN": 2.01, "PBEsol": 1.25}, {"member": "Fe_Ti, S = 2", "note": "another state is close; perhaps not the lowest state", "HSE06": -1.84, "DD-PBE0": -1.84, "r²SCAN": -1.94, "PBEsol": -1.69}, {"member": "Ni_Ti, S = 1", "note": "perhaps not the lowest state", "HSE06": 1.31, "DD-PBE0": 1.22, "r²SCAN": 1.73, "PBEsol": 0.97}, {"member": "V_Ti, S = 1/2", "note": "perhaps not the lowest state", "HSE06": 3.38, "DD-PBE0": 3.04, "r²SCAN": 5.11, "PBEsol": 2.61}], "agreement": {"margin": 1.0, "all methods": {"on_each_member's_sign": {"agree": 4, "disagree": 0, "too_close_to_tell": 2}, "on_each_pair's_order": {"agree": 12, "disagree": 0, "too_close_to_tell": 3}}, "DD-PBE0 against HSE06": {"on_each_member's_sign": {"agree": 6, "disagree": 0}, "on_each_pair's_order": {"agree": 12, "disagree": 0, "too_close_to_tell": 3}, "mean_difference": -0.115, "mean_absolute_difference_as_percent_of_the_mean_size": 5.2, "mean_absolute_difference_in_changes_between_members_as_percent_of_their_mean_size": 4.5}, "r²SCAN against HSE06": {"on_each_member's_sign": {"agree": 6, "disagree": 0}, "on_each_pair's_order": {"agree": 12, "disagree": 0, "too_close_to_tell": 3}, "mean_difference": 0.403, "mean_absolute_difference_as_percent_of_the_mean_size": 29.4, "mean_absolute_difference_in_changes_between_members_as_percent_of_their_mean_size": 29.0}, "PBEsol against HSE06": {"on_each_member's_sign": {"agree": 4, "disagree": 0, "too_close_to_tell": 2}, "on_each_pair's_order": {"agree": 12, "disagree": 0, "too_close_to_tell": 3}, "mean_difference": -0.303, "mean_absolute_difference_as_percent_of_the_mean_size": 16.1, "mean_absolute_difference_in_changes_between_members_as_percent_of_their_mean_size": 12.3}}}]}